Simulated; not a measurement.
{"formula": "Fr2PSe5", "space_group": "P-1", "property": "relaxed structure and formation energy", "method": {"name": "r²SCAN+rVV10", "program": "dft", "known_error": "On compounds with a large volume per atom in our tests, it missed measured formation enthalpies by 0.06 eV per atom and volumes by 1.7% on average."}, "notes": ["A learned potential took the relaxation's first steps, and DFT finished it. No distortion of lower symmetry was looked for, except any that an order of spins or orbitals brings, so the crystal may be unstable against one.", "The values with spin–orbit coupling rest on a further run, with no atom moved. All the others leave it out.", "The hull is built from a list of measured and predicted phases of these elements, in the same method. Most of those were relaxed by a learned potential and then loosely by DFT, which in a few left the potential's cell as it was.", "A label such as Fr1 counts that element's sites, in the structure's order.", "Our list of phases has no other structure of this formula, so none was compared.", "Nearly all the compounds of Fr from which the hull is built are copies of like elements' compounds, so a missing competing phase is likelier than usual.", "Francium has no stable isotope, so this crystal is radioactive.", "The gap in r²SCAN+rVV10 is typically 20 to 30% too narrow, by our tests."], "structure": {"cell": {"a": 7.455, "b": 7.523, "c": 10.248, "alpha": 85.6, "beta": 88.67, "gamma": 86.79}, "sites": [["Fr", "2i", 0.1905, 0.3537, 0.3567], ["Fr", "2i", 0.2141, 0.776, 0.9664], ["P", "2i", 0.2566, 0.2851, 0.7767], ["Se", "2i", 0.0254, 0.1625, 0.7045], ["Se", "2i", 0.2775, 0.2725, 0.9905], ["Se", "2i", 0.3129, 0.5364, 0.6706], ["Se", "2i", 0.4025, 0.8922, 0.4602], ["Se", "2i", 0.4879, 0.9068, 0.2415]], "relaxed_in": "r²SCAN+rVV10", "before_relaxation": {"source": "a guess, made by putting other elements into another crystal's structure, with its cell estimated from like compounds, by learned potentials and a fit to DFT's volumes", "space_group": "P-1", "cell": {"a": 7.604, "b": 7.741, "c": 10.462, "alpha": 85.41, "beta": 87.44, "gamma": 85.13}, "sites": [["Fr", "2i", 0.1957, 0.3526, 0.3675], ["Fr", "2i", 0.2271, 0.7748, 0.9693], ["P", "2i", 0.2457, 0.2897, 0.7793], ["Se", "2i", 0.0187, 0.1734, 0.7088], ["Se", "2i", 0.2655, 0.2699, 0.9919], ["Se", "2i", 0.2997, 0.5391, 0.6761], ["Se", "2i", 0.4081, 0.8942, 0.4587], ["Se", "2i", 0.4987, 0.9043, 0.2402]]}}, "values": {"formation_energy_eV_per_atom": -0.75, "energy_above_hull_meV_per_atom": 1, "band_gap_eV": 1.72, "gap_is_direct": false, "least_direct_gap_eV": 1.88, "density_g_per_cm3": 5.06, "volume_Å3_per_atom": 35.75, "magnetic_order": "none", "formation_energy_with_spin_orbit_eV_per_atom": -0.751, "band_gap_with_spin_orbit_eV": 1.7, "least_direct_gap_with_spin_orbit_eV": 1.84, "dimensions_of_bonding": 3, "is_polar": false, "nearest_neighbours_Å": {"P–Se": 2.16, "Se–Se": 2.31, "Fr–Se": 3.68}, "neighbours": {"Fr1": "10 Se at 3.75 to 4.38 Å [1 more Se at 4.64 Å]", "Fr2": "9 Se at 3.68 to 4.02 Å", "P": "4 Se at 2.16 to 2.34 Å", "Se1": "1 P at 2.17 Å and 5 Fr at 3.83 to 4.38 Å", "Se2": "1 P at 2.19 Å and 5 Fr at 3.72 to 3.88 Å", "Se3": "1 P at 2.16 Å and 4 Fr at 3.68 to 3.84 Å", "Se4": "2 Se at 2.31 and 2.44 Å (100° apart) and 2 Fr at 3.82 and 3.91 Å", "Se5": "1 Se at 2.31 Å, 1 P at 2.34 Å (Se–Se–P 107°) and 3 Fr (1 at 3.74, 1 at 3.84 and 1 at 4.16 Å)"}, "shortest_distances_of_other_pairs_Å": {"Fr–P": 4.18}, "lowest_mixture_of_other_formulas": [{"formula": "Fr4P2Se9", "space_group": "C2/c", "share_of_atoms": 0.938, "formation_energy_eV_per_atom": -0.801, "structure_is_by_analogy": true}, {"formula": "Se", "share_of_atoms": 0.062}], "energy_above_that_mixture_meV_per_atom": 1}, "notes_on_the_results": {"notes": ["The formation energy is relative to bcc Fr (a calculated form, as the solid has never been made), black P (measured enthalpies usually start from red P or else from white P, which lies higher) and trigonal Se.", "The relaxed crystal is itself among the listed phases, one built by analogy with a form of Cs₂PSe₅.", "No moments survive from a start with parallel spins.", "The band gap is indirect, from the zone-boundary point k = (0.5, 0, 0.5) to the zone-boundary point k = (0, 0.5, 0.5). The least direct gap lies at the zone-boundary point k = (0, 0.5, 0.5). Here k is in the reciprocal axes of the conventional cell."]}, "run_times": {"relaxation_and_ground_state": ["The learned potential PET-MAD, first guess at the structure, which DFT may not use (16 atoms): 12 s on 4 vCPUs (Intel Xeon).", "r²SCAN+rVV10 single point (16 atoms, 18 k-points, spin-polarised): 48 s on 16 vCPUs (Intel Xeon).", "r²SCAN+rVV10 single point (16 atoms, 12 k-points): 61 s on 4 vCPUs (Intel Xeon).", "r²SCAN+rVV10 relaxation, 2 runs (16 atoms): 2.4 min (72 k-points, 2 steps) and 3.4 min (18 k-points, 11 steps) on 16 vCPUs (Intel Xeon).", "r²SCAN+rVV10 single point with band energies, 2 runs (16 atoms, 18 k-points): 32 s (bands at 74 k-points) and 50 s (bands at 39 k-points) on 16 vCPUs.", "r²SCAN+rVV10+SOC single point with band energies (16 atoms, 12 k-points, bands at 13 k-points): 3.2 min on 16 vCPUs (Intel Xeon).", "Together these used 3.1 vCPU-hours."]}}